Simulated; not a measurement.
{"formula": "La4Ge3Si", "space_group": "Pmm2", "property": "Bader charges", "method": {"name": "r²SCAN, with Bader's analysis of the density", "program": "our DFT code", "known_error": "In our tests on over 100 crystals, our DFT code's and VASP's mean charges of an element differed by 0.01 e in the median, and by about 0.3 e at most, in perchlorates, where our DFT code's match a calculation with all the electrons."}, "notes": ["A Bader charge is not an oxidation state: in a salt it's usually smaller, and in an alloy it also counts how the atoms share the space.", "Our own script averages the atoms' charges, and gives any maximum of the density on a bond between two like atoms of a non-metal or metalloid to those atoms.", "Electrons between the atoms, as in an electride, count as an atom's unless the density has a maximum there.", "The remaining notes are on the crystal's structure and ground state.", "r²SCAN can give a metal moments that are too large, or that the real one lacks, and can choose the wrong order."], "caution": "The crystal's structure or ground state is in some doubt; see the notes after the results.", "values": {"mean_charges_e": {"La": 1.23, "Ge": -1.25, "Si": -1.2}, "mean_basin_volumes_Å3": {"La": 25.7, "Ge": 27.9, "Si": 27.4}}, "structure": {"cell": {"a": 4.095, "b": 4.582, "c": 11.403}, "sites": [["La", "1a", 0, 0, 0], ["La", "1b", 0, 0.5, 0.5007], ["La", "1c", 0.5, 0, 0.7196], ["La", "1d", 0.5, 0.5, 0.217], ["Ge", "1a", 0, 0, 0.2849], ["Ge", "1b", 0, 0.5, 0.789], ["Ge", "1c", 0.5, 0, 0.4343], ["Si", "1d", 0.5, 0.5, 0.9306]], "relaxed_in": "r²SCAN", "starting_structure": "a guess, made by putting other elements into another crystal's structure, and relaxing or resizing it with learned potentials"}, "ground_state": {"method": "r²SCAN", "program": "our DFT code", "energy_above_hull_meV_per_atom": 23, "magnetic_order": "ferrimagnetic", "kind_of_order_is_decided_in_this_method": false}, "notes_on_the_results": {"notes": ["The remaining notes are on the crystal's structure and ground state.", "The magnetic order is undecided, since a rougher run with opposed spins, which are slight within the atomic spheres, ended near or below parallel spins and wasn't followed up."]}, "run_times": {"this_property": ["Our DFT code, r²SCAN single point with Bader charges (8 atoms, 432 k-points, spin-polarised): 65 s on 16 vCPUs (AMD EPYC)."]}}